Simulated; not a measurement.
{"series": "Adsorption of the compounds MCp2 on hydroxylated anatase TiO₂(001), with 4.7 terminal OH per nm²", "what_changes": "the central atom M", "about": "These values are gathered from the members' own records, and the series may have further members that aren't given here. A pair of members is compared in the methods that have both. The methods disagree on it if two put it in opposite orders, each by more than any stated margin, and it's otherwise too close to tell if one is within that margin. Signs are counted likewise. A percentage is null where the mean size is within the margin. Agreement between methods doesn't show that they're right.", "quantities": [{"quantity": "adsorption energy, in eV", "methods_and_checks": ["Plane-wave PAW DFT, with one adsorbate in a periodic slab's cell. A learned potential proposed the poses, r²SCAN+rVV10 relaxed the best, and the other functionals took its lowest structure, which they relaxed again on metals and left as it was elsewhere, so another form may be lower in them. Each value is for the lowest structure found in which the adsorbate stays whole, counted from the clean slab and the free adsorbate, and is negative for binding. A member that reacted in every start, or in effect in its lowest structure, is missing. Reactions weren't searched for and no barrier was calculated, so a member with no remark on a lower product may be only metastable too. Members can also differ in their cell, as each one's coverage shows, and unlike surfaces in their slab's thickness and in how fully they're ended."], "members": [{"member": "MgCp2", "note": "0.8 per nm²; Mg bonded to the surface's O at 1.96 Å, with 3 Mg–C bonds much stretched; its class is unchecked against measurements; its own record has a doubt", "r²SCAN+rVV10": -0.89, "rev-vdW-DF2": -0.61, "RPBE-D3": -0.73, "HSE06-D3": -0.82, "ωB97M-V": -0.8}, {"member": "CoCp2", "note": "0.8 per nm²; no bond to the surface; its class is unchecked against measurements; its own record has a doubt", "r²SCAN+rVV10": -1.24, "rev-vdW-DF2": -1.28, "RPBE-D3": -1.41, "HSE06-D3": -0.8}, {"member": "NiCp2", "note": "0.8 per nm²; no bond to the surface; its class is unchecked against measurements; its own record has a doubt", "r²SCAN+rVV10": -0.72, "rev-vdW-DF2": -0.71, "RPBE-D3": -0.84, "HSE06-D3": -0.73}, {"member": "RuCp2", "note": "0.8 per nm²; Ru partly bonded to the surface's H at 2.39 Å; its class is unchecked against measurements", "r²SCAN+rVV10": -0.78, "rev-vdW-DF2": -0.67, "RPBE-D3": -0.83, "HSE06-D3": -0.86, "ωB97M-V": -0.76}], "agreement": {"margin": 0.05, "all methods": {"on_each_member's_sign": {"agree": 4, "disagree": 0}, "on_each_pair's_order": {"agree": 1, "disagree": 3, "too_close_to_tell": 2}}, "rev-vdW-DF2 against r²SCAN+rVV10": {"on_each_member's_sign": {"agree": 4, "disagree": 0}, "on_each_pair's_order": {"agree": 3, "disagree": 2, "too_close_to_tell": 1}, "mean_difference": 0.09, "mean_absolute_difference_as_percent_of_the_mean_size": 12.1, "mean_absolute_difference_in_changes_between_members_as_percent_of_their_mean_size": 63.5}, "RPBE-D3 against r²SCAN+rVV10": {"on_each_member's_sign": {"agree": 4, "disagree": 0}, "on_each_pair's_order": {"agree": 3, "disagree": 2, "too_close_to_tell": 1}, "mean_difference": -0.045, "mean_absolute_difference_as_percent_of_the_mean_size": 13.8, "mean_absolute_difference_in_changes_between_members_as_percent_of_their_mean_size": 63.5}, "HSE06-D3 against r²SCAN+rVV10": {"on_each_member's_sign": {"agree": 4, "disagree": 0}, "on_each_pair's_order": {"agree": 3, "disagree": 1, "too_close_to_tell": 2}, "mean_difference": 0.105, "mean_absolute_difference_as_percent_of_the_mean_size": 16.5, "mean_absolute_difference_in_changes_between_members_as_percent_of_their_mean_size": 98.2}, "ωB97M-V against r²SCAN+rVV10": {"on_each_member's_sign": {"agree": 2, "disagree": 0}, "on_each_pair's_order": {"agree": 0, "disagree": 0, "too_close_to_tell": 1}, "mean_difference": 0.055, "mean_absolute_difference_as_percent_of_the_mean_size": 6.6, "mean_absolute_difference_in_changes_between_members_as_percent_of_their_mean_size": 63.6}}}]}